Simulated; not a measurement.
{"material": "P4₂/mnm MgF₂(110) on F-43m TiNiSn(110)", "family": "junctions of semiconductors and insulators", "design": {"substrate": "TiNiSn", "film": "MgF2", "fit": 1}, "method": "One abrupt interface between two stoichiometric slabs in vacuum, at 0 K, with the film strained to the substrate. Indices are on the axes of each space group's standard setting. Each crystal was relaxed beforehand in r²SCAN+rVV10 in VASP. The learned potential PET-MAD ranked its faces and endings, and with D3 chose the arrangement, and but for magnetic metals and some other magnets set the film's thinning and inner displacements and each slab's far face, which DFT holds as they are. r²SCAN+rVV10 in our DFT code (PAW, 480 eV, dipole correction) relaxed up to 6 Å on each side of the interface, and the same atoms of each slab alone, for up to three pairs of endings. The values are those of the pair with the highest work of separation less the cost of its two cuts, which is the potential's less what the bare slabs gain in DFT. Band edges are those of the unstrained bulk crystals in HSE06, plus any spin–orbit shift from r²SCAN in VASP, lined up by the atoms' potentials in each slab's middle, and followed to the interface along any field there.", "check_against_measurements": {"summary": "The valence offsets were compared with published measurements on 103 pairs, whatever face was measured, and the conduction offsets on 40, many of them derived from measured gaps. They were 0.91 and 0.93 eV off (root mean square). Half of the valence offsets were within 0.38 eV, but 19 missed by over 1 eV, and the worst by 3.9 eV. Sorted afterwards, those with a face that is said to be made neutral by a partly filled plane, or with a warning of a field, did no better than predicting no change, and those with a gap of over 6 eV were about 1.2 eV off. The work and the dipole are unchecked. About a fifth of the library was added after this comparison: most of its magnets, ordered alloys and semimetals, every crystal of over 24 atoms, and those with Pr, Nd or a noble gas.", "properties": {"valence offset": {"bar": "missed, with a mean error in a change of 0.92 eV, against a bar of 0.35 and 1.76 for predicting no change", "least_change_taken_as_resolved": "0.95 eV"}, "conduction offset": {"bar": "missed, with a mean error in a change of 0.70 eV, against a bar of 0.35 and 1.42 for predicting no change", "least_change_taken_as_resolved": "0.95 eV"}}}, "known_limit": "Our DFT code often warns that a k-mesh, which is shifted off Γ, lacks the crystal's symmetry. For 107 bulk crystals with that warning, the HSE06 gaps were within 0.1 eV of VASP's. Its effect on the slabs is untested.", "warnings": ["Nothing tests how far the two crystals would react in time, or whether this interface could be grown. Other faces, endings or oxygen contents can give very different values."], "caution": "Some of these results are doubtful; see the notes after them.", "substrate": {"formula": "TiNiSn", "space_group": "F-43m", "lattice_lengths_A": [5.893, 5.893, 5.893], "face": "(110)", "cells_in_the_ending": 1, "outer_planes_before_relaxing": "TiNiSn, TiNiSn at 2.1 Å", "on_the_relaxed_bare_face": "each element's outermost atom lies at a depth of 0.0 Å for Sn, 0.3 Å for Ti and 0.3 Å for Ni", "hse06_gap_eV": 0.6, "r2scan_rvv10_gap_without_spin_orbit_coupling_eV": 0.54, "spin_orbit_coupling_included": true, "bare_ionisation_energy_eV": 4.87, "bare_electron_affinity_eV": 4.27}, "film": {"formula": "MgF2", "space_group": "P4_2/mnm", "lattice_lengths_A": [4.586, 4.586, 3.027], "face": "(110)", "cells_in_the_ending": 1, "outer_planes_before_relaxing": "F, Mg₂F₂ at 1.3 Å, F at 2.6 Å", "on_the_relaxed_bare_face": "each element's outermost atom lies at a depth of 0.0 Å for F and 1.2 Å for Mg", "note": "The lattice lengths are the unstrained crystal's, and the bare levels the strained film's.", "hse06_gap_eV": 9.63, "r2scan_rvv10_gap_without_spin_orbit_coupling_eV": 8.14, "spin_orbit_coupling_included": false, "bare_ionisation_energy_eV": 11.62, "bare_electron_affinity_eV": 1.99}, "fit": "4 cells of MgF₂(110) on 3 of TiNiSn(110), with [001] along [001], in 73.7 Å² and 243 atoms; the film is strained by −2.6% and −3.6% in the plane and +1.2% along its normal", "values": {"valence_offset_eV": -6.34, "conduction_offset_eV": 2.7, "work_of_separation_J_per_m2": 0.64, "shortest_distance_across_A": 2.1, "interface_dipole_eV": 0.41, "alignment": "straddling (type I), with the lower conduction edge in TiNiSn and the higher valence edge in TiNiSn"}, "standard_errors": {}, "definitions": {"valence_offset_eV": "The film's valence edge less the substrate's.", "conduction_offset_eV": "The film's conduction edge less the substrate's.", "work_of_separation_J_per_m2": "The energy to part the interface into two relaxed slabs, with the film still strained.", "shortest_distance_across_A": "The shortest distance between an atom of the substrate and one of the film.", "interface_dipole_eV": "How far joining raises the film's levels against the substrate's, from where a common vacuum level puts them."}, "search": ["the learned potential PET-MAD, with D3's dispersion, relaxed 32 placings, and has a work of separation of 0.75 J/m² for this one", "TiNiSn ends, before relaxing and in one cell of its face, in TiNiSn, TiNiSn at 2.1 Å", "MgF₂ ends, before relaxing and in one cell of its face, in F, Mg₂F₂ at 1.3 Å, F at 2.6 Å"], "other_endings": [], "bonding": "shortest distance across 2.10 Å (F–Ti, the film's atom first); contacts within 1.17 times their covalent radii and 0.7 Å of both atoms' shortest: F–Ti 2.7 per nm² at 2.10–2.11 Å, Mg–Ni 1.4 per nm² at 2.84 Å, Mg–Sn 1.4 per nm² at 3.14 Å", "structure": {"cell_A": [[0.0, 5.893, 0.0], [-12.501, 0.0, 0.0], [0.0, 0.0, 56.0]], "symbols": "Ti Ni Sn Ti Ni Sn Ti Ni Sn Ti Ni Sn Ti Ni Sn Ti Ni Sn Ti Ni Sn Ti Ni Sn Ti Ni Sn Ti Ni Sn Ti Ni Sn Ti Ni Sn Ti Ni Sn Ti Ni Sn Ti Ni Sn Ti Ni Sn Ti Ni Sn Ti Ni Sn Ti Ni Sn Ti Ni Sn Ti Ni Sn Ti Ni Sn Ti Ni Sn Ti Ni Sn Ti Ni Sn Ti Ni Sn Ti Ni Sn Ti Ni Sn Ti Ni Sn Ti Ni Sn Ti Ni Sn Ti Ni Sn Ti Ni Sn F Mg Mg F F F F Mg Mg F F F F Mg Mg F F F F Mg Mg F F F F Mg Mg F F F F Mg Mg F F F F Mg Mg F F F F Mg Mg F F F F Mg Mg F F F F Mg Mg F F F F Mg Mg F F F F Mg Mg F F F F Mg Mg F F F F Mg Mg F F F F Mg Mg F F F F Mg Mg F F F F Mg Mg F F F F Mg Mg F F F F Mg Mg F F F F Mg Mg F F F F Mg Mg F F F F Mg Mg F F F F Mg Mg F F F F Mg Mg F F F", "substrate_atoms": 99, "positions_from_the_learned_potential_A": [[-8.33, 5.79, 7.24], [-6.25, 4.35, 7.22], [-8.33, 2.87, 6.95], [-6.25, 2.94, 9.14], [-8.33, 1.46, 9.17], [-6.25, 0.01, 9.21], [-8.33, 0.0, 11.27], [-6.25, 4.42, 11.27], [-8.33, 2.95, 11.25], [-6.25, 2.95, 13.33], [-8.33, 1.47, 13.33], [-6.25, 0.0, 13.33], [-8.33, 0.0, 15.42], [-6.25, 4.42, 15.42], [-8.33, 2.95, 15.42], [-6.25, 2.95, 17.5], [-8.33, 1.47, 17.5], [-6.25, 0.0, 17.5], [-8.33, 0.0, 19.58], [-6.25, 4.42, 19.58], [-8.33, 2.95, 19.58], [-6.25, 2.95, 21.67], [-8.33, 1.47, 21.67], [-6.25, 0.0, 21.67], [-8.31, 0.0, 23.74], [-6.25, 4.41, 23.75], [-8.35, 2.94, 23.75], [-6.26, 2.92, 25.77], [-8.31, 1.45, 25.85], [-6.25, 5.87, 25.87], [-8.36, 5.78, 27.98], [-6.26, 4.52, 27.98], [-8.29, 2.98, 27.85], [-4.17, 5.79, 7.24], [-2.08, 4.35, 7.22], [-4.17, 2.87, 6.95], [-2.08, 2.94, 9.14], [-4.17, 1.46, 9.17], [-2.08, 0.01, 9.21], [-4.17, 0.0, 11.27], [-2.08, 4.42, 11.27], [-4.17, 2.95, 11.25], [-2.08, 2.95, 13.33], [-4.17, 1.47, 13.33], [-2.08, 0.0, 13.33], [-4.17, 0.0, 15.42], [-2.08, 4.42, 15.42], [-4.17, 2.95, 15.42], [-2.08, 2.95, 17.5], [-4.17, 1.47, 17.5], [-2.08, 0.0, 17.5], [-4.17, 0.0, 19.58], [-2.08, 4.42, 19.58], [-4.17, 2.95, 19.58], [-2.08, 2.95, 21.67], [-4.17, 1.47, 21.67], [-2.08, 0.0, 21.67], [-4.19, 0.0, 23.74], [-2.09, 4.42, 23.73], [-4.16, 2.94, 23.76], [-2.04, 2.96, 25.83], [-4.2, 1.45, 25.85], [-2.13, 0.04, 25.78], [-4.15, 5.78, 27.98], [-2.05, 4.37, 27.72], [-4.22, 2.99, 27.84], [-12.5, 5.79, 7.24], [-10.42, 4.35, 7.22], [-12.5, 2.87, 6.95], [-10.42, 2.94, 9.14], [-12.5, 1.46, 9.17], [-10.42, 0.01, 9.21], [-12.5, 0.0, 11.27], [-10.42, 4.42, 11.27], [-0.0, 2.95, 11.25], [-10.42, 2.95, 13.33], [0.0, 1.47, 13.33], [-10.42, 0.0, 13.33], [0.0, 0.0, 15.42], [-10.42, 4.42, 15.42], [0.0, 2.95, 15.42], [-10.42, 2.95, 17.5], [0.0, 1.47, 17.5], [-10.42, 0.0, 17.5], [0.0, 0.0, 19.58], [-10.42, 4.42, 19.58], [0.0, 2.95, 19.58], [-10.42, 2.95, 21.67], [0.0, 1.47, 21.67], [-10.42, 0.0, 21.67], [-0.0, 5.89, 23.73], [-10.41, 4.42, 23.73], [-0.0, 2.96, 23.73], [-10.46, 2.96, 25.83], [-0.0, 1.45, 25.79], [-10.38, 0.04, 25.78], [-0.0, 5.79, 27.66], [-10.46, 4.37, 27.72], [-0.0, 2.8, 28.04], [-0.02, 5.54, 49.05], [-9.41, 5.54, 47.56], [-0.04, 1.12, 47.87], [-10.61, 1.12, 47.79], [-8.22, 1.12, 47.82], [-0.04, 5.54, 46.44], [-9.41, 5.54, 45.66], [-0.04, 5.54, 44.45], [-9.41, 1.12, 44.34], [-7.53, 1.12, 44.4], [-11.29, 1.12, 44.41], [-9.41, 5.54, 43.08], [-0.04, 5.54, 42.41], [-9.41, 5.54, 41.1], [-0.04, 1.12, 41.1], [-10.65, 1.12, 41.1], [-8.17, 1.12, 41.1], [-0.04, 5.54, 39.8], [-9.41, 5.54, 39.13], [-0.04, 5.54, 37.82], [-9.41, 1.12, 37.82], [-7.52, 1.12, 37.82], [-11.3, 1.12, 37.82], [-9.41, 5.54, 36.52], [-0.04, 5.54, 35.85], [-9.42, 5.54, 34.56], [-0.04, 1.13, 34.57], [-10.65, 1.12, 34.5], [-8.18, 1.11, 34.5], [-0.04, 5.53, 33.28], [-9.43, 5.54, 32.52], [-0.03, 5.5, 31.41], [-9.4, 1.15, 31.3], [-7.49, 1.15, 31.12], [-11.3, 1.03, 31.13], [-9.21, 5.64, 29.88], [-6.27, 5.54, 49.05], [-3.16, 5.54, 47.56], [-6.29, 1.12, 47.87], [-4.36, 1.12, 47.79], [-1.97, 1.12, 47.82], [-6.29, 5.54, 46.44], [-3.16, 5.54, 45.66], [-6.29, 5.54, 44.45], [-3.16, 1.12, 44.34], [-1.28, 1.12, 44.4], [-5.04, 1.12, 44.41], [-3.16, 5.54, 43.08], [-6.29, 5.54, 42.41], [-3.16, 5.54, 41.1], [-6.29, 1.12, 41.1], [-4.4, 1.12, 41.1], [-1.92, 1.12, 41.1], [-6.29, 5.54, 39.8], [-3.16, 5.54, 39.13], [-6.29, 5.54, 37.82], [-3.16, 1.12, 37.82], [-1.27, 1.12, 37.82], [-5.05, 1.12, 37.82], [-3.16, 5.54, 36.52], [-6.29, 5.54, 35.85], [-3.15, 5.54, 34.56], [-6.29, 1.11, 34.56], [-4.4, 1.11, 34.49], [-1.92, 1.13, 34.51], [-6.29, 5.55, 33.17], [-3.12, 5.54, 32.52], [-6.28, 5.54, 31.12], [-3.15, 1.15, 31.3], [-1.25, 1.04, 31.11], [-5.06, 1.15, 31.15], [-3.34, 5.64, 29.89], [-0.02, 2.6, 49.05], [-9.41, 2.59, 47.56], [-0.04, 4.07, 47.87], [-10.61, 4.07, 47.79], [-8.22, 4.07, 47.82], [-0.04, 2.59, 46.44], [-9.41, 2.59, 45.66], [-0.04, 2.59, 44.45], [-9.41, 4.07, 44.34], [-7.53, 4.07, 44.4], [-11.29, 4.07, 44.41], [-9.41, 2.59, 43.08], [-0.04, 2.59, 42.41], [-9.41, 2.59, 41.1], [-0.04, 4.07, 41.1], [-10.65, 4.07, 41.1], [-8.17, 4.06, 41.1], [-0.04, 2.59, 39.8], [-9.41, 2.59, 39.13], [-0.04, 2.59, 37.82], [-9.41, 4.07, 37.82], [-7.52, 4.07, 37.82], [-11.3, 4.06, 37.82], [-9.41, 2.59, 36.52], [-0.04, 2.59, 35.85], [-9.4, 2.6, 34.57], [-0.04, 4.05, 34.57], [-10.65, 4.06, 34.51], [-8.17, 4.08, 34.51], [-0.04, 2.58, 33.16], [-9.42, 2.62, 32.58], [-0.02, 2.56, 31.14], [-9.4, 4.07, 31.22], [-7.51, 4.06, 31.23], [-11.3, 4.09, 31.14], [-9.43, 2.57, 30.05], [-6.27, 2.6, 49.05], [-3.16, 2.59, 47.56], [-6.29, 4.07, 47.87], [-4.36, 4.07, 47.79], [-1.97, 4.07, 47.82], [-6.29, 2.59, 46.44], [-3.16, 2.59, 45.66], [-6.29, 2.59, 44.45], [-3.16, 4.07, 44.34], [-1.28, 4.07, 44.4], [-5.04, 4.07, 44.41], [-3.16, 2.59, 43.08], [-6.29, 2.59, 42.41], [-3.16, 2.59, 41.1], [-6.29, 4.07, 41.1], [-4.4, 4.07, 41.1], [-1.92, 4.06, 41.1], [-6.29, 2.59, 39.8], [-3.16, 2.59, 39.13], [-6.29, 2.59, 37.82], [-3.16, 4.07, 37.82], [-1.27, 4.07, 37.82], [-5.05, 4.06, 37.82], [-3.16, 2.59, 36.52], [-6.29, 2.59, 35.85], [-3.17, 2.6, 34.57], [-6.29, 4.08, 34.55], [-4.4, 4.08, 34.5], [-1.92, 4.06, 34.52], [-6.29, 2.59, 33.25], [-3.13, 2.62, 32.58], [-6.28, 2.62, 31.35], [-3.15, 4.07, 31.22], [-1.25, 4.08, 31.12], [-5.04, 4.07, 31.25], [-3.14, 2.56, 30.04]], "relaxed_positions_A": [[-8.33, 5.79, 7.24], [-6.25, 4.35, 7.22], [-8.33, 2.87, 6.95], [-6.25, 2.94, 9.14], [-8.33, 1.46, 9.17], [-6.25, 0.01, 9.21], [-8.33, 0.0, 11.27], [-6.25, 4.42, 11.27], [-8.33, 2.95, 11.25], [-6.25, 2.95, 13.33], [-8.33, 1.47, 13.33], [-6.25, 0.0, 13.33], [-8.33, 0.0, 15.42], [-6.25, 4.42, 15.42], [-8.33, 2.95, 15.42], [-6.25, 2.95, 17.5], [-8.33, 1.47, 17.5], [-6.25, 0.0, 17.5], [-8.33, 0.0, 19.58], [-6.25, 4.42, 19.58], [-8.33, 2.95, 19.58], [-6.25, 2.95, 21.67], [-8.33, 1.47, 21.67], [-6.25, 0.0, 21.67], [-8.31, -0.01, 23.74], [-6.25, 4.41, 23.75], [-8.35, 2.94, 23.76], [-6.25, 2.91, 25.78], [-8.31, 1.45, 25.84], [-6.25, 5.87, 25.86], [-8.35, 5.79, 27.98], [-6.25, 4.58, 28.01], [-8.26, 2.97, 27.86], [-4.17, 5.79, 7.24], [-2.08, 4.35, 7.22], [-4.17, 2.87, 6.95], [-2.08, 2.94, 9.14], [-4.17, 1.46, 9.17], [-2.08, 0.01, 9.21], [-4.17, 0.0, 11.27], [-2.08, 4.42, 11.27], [-4.17, 2.95, 11.25], [-2.08, 2.95, 13.33], [-4.17, 1.47, 13.33], [-2.08, 0.0, 13.33], [-4.17, 0.0, 15.42], [-2.08, 4.42, 15.42], [-4.17, 2.95, 15.42], [-2.08, 2.95, 17.5], [-4.17, 1.47, 17.5], [-2.08, 0.0, 17.5], [-4.17, 0.0, 19.58], [-2.08, 4.42, 19.58], [-4.17, 2.95, 19.58], [-2.08, 2.95, 21.67], [-4.17, 1.47, 21.67], [-2.08, 0.0, 21.67], [-4.19, -0.01, 23.74], [-2.08, 4.42, 23.74], [-4.15, 2.94, 23.76], [-2.05, 2.97, 25.87], [-4.19, 1.46, 25.85], [-2.14, 0.04, 25.77], [-4.15, 5.79, 27.99], [-2.06, 4.36, 27.71], [-4.24, 2.99, 27.85], [-12.5, 5.79, 7.24], [-10.42, 4.35, 7.22], [-12.5, 2.87, 6.95], [-10.42, 2.94, 9.14], [-12.5, 1.46, 9.17], [-10.42, 0.01, 9.21], [-12.5, 0.0, 11.27], [-10.42, 4.42, 11.27], [-0.0, 2.95, 11.25], [-10.42, 2.95, 13.33], [0.0, 1.47, 13.33], [-10.42, 0.0, 13.33], [0.0, 0.0, 15.42], [-10.42, 4.42, 15.42], [0.0, 2.95, 15.42], [-10.42, 2.95, 17.5], [0.0, 1.47, 17.5], [-10.42, 0.0, 17.5], [0.0, 0.0, 19.58], [-10.42, 4.42, 19.58], [0.0, 2.95, 19.58], [-10.42, 2.95, 21.67], [0.0, 1.47, 21.67], [-10.42, 0.0, 21.67], [0.0, 5.87, 23.75], [-10.42, 4.42, 23.74], [0.0, 2.93, 23.75], [-10.45, 2.97, 25.87], [0.0, 1.44, 25.84], [-10.36, 0.04, 25.78], [-0.0, 5.74, 27.65], [-10.44, 4.36, 27.72], [-0.0, 2.75, 28.11], [-0.01, 5.62, 49.18], [-9.4, 5.61, 47.69], [-0.02, 1.2, 48.0], [-10.59, 1.19, 47.92], [-8.2, 1.19, 47.95], [-0.03, 5.61, 46.57], [-9.39, 5.61, 45.79], [-0.02, 5.61, 44.58], [-9.4, 1.19, 44.47], [-7.51, 1.19, 44.53], [-11.28, 1.19, 44.54], [-9.4, 5.61, 43.21], [-0.02, 5.61, 42.54], [-9.4, 5.61, 41.23], [-0.02, 1.19, 41.23], [-10.64, 1.2, 41.23], [-8.16, 1.19, 41.23], [-0.02, 5.61, 39.93], [-9.4, 5.61, 39.26], [-0.02, 5.61, 37.95], [-9.4, 1.19, 37.95], [-7.51, 1.2, 37.95], [-11.29, 1.19, 37.95], [-9.4, 5.61, 36.65], [-0.02, 5.61, 35.98], [-9.39, 5.61, 34.64], [-0.02, 1.21, 34.68], [-10.64, 1.2, 34.64], [-8.17, 1.19, 34.66], [-0.03, 5.61, 33.42], [-9.41, 5.62, 32.62], [-0.03, 5.62, 31.55], [-9.37, 1.21, 31.34], [-7.47, 1.18, 31.18], [-11.29, 1.15, 31.33], [-9.26, 5.69, 29.89], [-6.26, 5.62, 49.18], [-3.15, 5.61, 47.69], [-6.27, 1.2, 48.0], [-4.34, 1.19, 47.92], [-1.95, 1.19, 47.95], [-6.28, 5.61, 46.57], [-3.14, 5.61, 45.79], [-6.27, 5.61, 44.58], [-3.15, 1.19, 44.47], [-1.26, 1.19, 44.53], [-5.03, 1.19, 44.54], [-3.15, 5.61, 43.21], [-6.27, 5.61, 42.54], [-3.15, 5.61, 41.23], [-6.27, 1.19, 41.23], [-4.39, 1.2, 41.23], [-1.91, 1.19, 41.23], [-6.27, 5.61, 39.93], [-3.15, 5.61, 39.26], [-6.27, 5.61, 37.95], [-3.15, 1.19, 37.95], [-1.26, 1.2, 37.95], [-5.04, 1.19, 37.95], [-3.15, 5.61, 36.65], [-6.27, 5.61, 35.98], [-3.16, 5.61, 34.64], [-6.27, 1.16, 34.65], [-4.38, 1.19, 34.66], [-1.91, 1.2, 34.64], [-6.27, 5.62, 33.34], [-3.13, 5.61, 32.62], [-6.27, 5.56, 30.67], [-3.18, 1.22, 31.35], [-1.26, 1.16, 31.33], [-5.08, 1.18, 31.18], [-3.29, 5.69, 29.9], [-0.01, 2.67, 49.18], [-9.4, 2.67, 47.69], [-0.02, 4.14, 48.0], [-10.59, 4.14, 47.92], [-8.2, 4.14, 47.95], [-0.03, 2.67, 46.57], [-9.39, 2.67, 45.79], [-0.02, 2.67, 44.58], [-9.4, 4.14, 44.47], [-7.51, 4.14, 44.53], [-11.28, 4.14, 44.54], [-9.4, 2.67, 43.21], [-0.02, 2.67, 42.54], [-9.4, 2.67, 41.23], [-0.02, 4.14, 41.23], [-10.64, 4.14, 41.23], [-8.16, 4.14, 41.23], [-0.02, 2.67, 39.93], [-9.4, 2.67, 39.26], [-0.02, 2.67, 37.95], [-9.4, 4.14, 37.95], [-7.51, 4.14, 37.95], [-11.29, 4.14, 37.95], [-9.4, 2.67, 36.65], [-0.02, 2.67, 35.98], [-9.39, 2.67, 34.66], [-0.02, 4.12, 34.69], [-10.64, 4.14, 34.65], [-8.16, 4.14, 34.67], [-0.03, 2.68, 33.29], [-9.37, 2.68, 32.68], [-0.02, 2.66, 31.24], [-9.38, 4.15, 31.3], [-7.49, 4.14, 31.29], [-11.3, 4.2, 31.28], [-9.5, 2.66, 30.15], [-6.26, 2.67, 49.18], [-3.15, 2.67, 47.69], [-6.27, 4.14, 48.0], [-4.34, 4.14, 47.92], [-1.95, 4.14, 47.95], [-6.28, 2.67, 46.57], [-3.14, 2.67, 45.79], [-6.27, 2.67, 44.58], [-3.15, 4.14, 44.47], [-1.26, 4.14, 44.53], [-5.03, 4.14, 44.54], [-3.15, 2.67, 43.21], [-6.27, 2.67, 42.54], [-3.15, 2.67, 41.23], [-6.27, 4.14, 41.23], [-4.39, 4.14, 41.23], [-1.91, 4.14, 41.23], [-6.27, 2.67, 39.93], [-3.15, 2.67, 39.26], [-6.27, 2.67, 37.95], [-3.15, 4.14, 37.95], [-1.26, 4.14, 37.95], [-5.04, 4.14, 37.95], [-3.15, 2.67, 36.65], [-6.27, 2.67, 35.98], [-3.16, 2.67, 34.66], [-6.27, 4.17, 34.63], [-4.38, 4.14, 34.67], [-1.91, 4.14, 34.65], [-6.27, 2.65, 33.38], [-3.18, 2.68, 32.68], [-6.28, 2.66, 31.48], [-3.17, 4.15, 31.3], [-1.25, 4.19, 31.27], [-5.06, 4.14, 31.29], [-3.07, 2.66, 30.14]], "largest_force_eV_per_A": 0.048}, "notes_on_the_results": {"warnings": ["In the slab of MgF₂, the elements' potentials have shifted from the bulk's by amounts that differ by 0.28 eV, and their mean places its edges.", "The joined cell has next to no gap in r²SCAN, so the offsets depend on how the states there are filled."]}, "run_times": ["structure search with the learned potential PET-MAD and D3 (243 atoms): 314 s on 16 vCPUs (Intel Xeon).", "r²SCAN+rVV10 potentials and edges of a bulk crystal in our DFT code, 2 runs (3 to 6 atoms): 3 to 7 s each on 16 vCPUs (AMD EPYC).", "HSE06 band edges of a bulk crystal in our DFT code, 2 runs (3 to 6 atoms): 5 to 9 s each on 16 vCPUs (Intel Xeon).", "r²SCAN+rVV10 relaxation of a slab in our DFT code, 3 runs (99 to 243 atoms): 230 to 4,059 s each on 16 vCPUs (Intel Xeon).", "r²SCAN+rVV10 single point of a slab in our DFT code, 3 runs (99 to 243 atoms): 70 to 568 s each on 16 vCPUs (Intel Xeon)."]}